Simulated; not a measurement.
{"series": "Adsorption of O3 on H-ended Ge", "what_changes": "the face", "about": "These values are gathered from the members' own records, and the series may have further members that aren't given here. A pair of members is compared in the methods that have both. The methods disagree on it if two put it in opposite orders, each by more than any stated margin, and it's otherwise too close to tell if one is within that margin. Signs are counted likewise. A percentage is null where the mean size is within the margin. Agreement between methods doesn't show that they're right.", "quantities": [{"quantity": "adsorption energy, in eV", "methods_and_checks": ["Plane-wave PAW DFT, with one adsorbate in a periodic slab's cell. A learned potential proposed the poses, r²SCAN+rVV10 relaxed the best, and the other functionals took its lowest structure, which they relaxed again on metals and left as it was elsewhere, so another form may be lower in them. Each value is for the lowest structure found in which the adsorbate stays whole, counted from the clean slab and the free adsorbate, and is negative for binding. A member that reacted in every start, or in effect in its lowest structure, is missing. Reactions weren't searched for and no barrier was calculated, so a member with no remark on a lower product may be only metastable too. Members can also differ in their cell, as each one's coverage shows, and unlike surfaces in their slab's thickness and in how fully they're ended."], "members": [{"member": "Ge(100)-(2×1), with one H on each dimer atom", "note": "0.8 per nm²; O bonded to the surface's Ge at 1.84 Å, with 1 Ge–Ge bond of the slab opened, in effect an addition, in which a Ge–Ge bond has opened and an H of the slab has moved to another atom; the search also met a lower product of a reaction, at -2.84 eV in r²SCAN+rVV10; its class is unchecked against measurements", "r²SCAN+rVV10": -2.09, "rev-vdW-DF2": -1.8, "RPBE-D3": -1.53, "HSE06-D3": -2.08, "ωB97M-V": -2.45}, {"member": "Ge(110), with one H on each top Ge atom", "note": "0.7 per nm²; no bond to the surface; the search also met a lower product of a reaction, at -4.66 eV in r²SCAN+rVV10; its class is unchecked against measurements; its own record has a doubt", "r²SCAN+rVV10": -0.39, "rev-vdW-DF2": -0.42, "RPBE-D3": -0.37, "HSE06-D3": -0.11}, {"member": "Ge(111), with one H on each top Ge atom", "note": "0.8 per nm²; O bonded to the surface's Ge at 1.93 Å; this state may have a partly filled band, so its energy may depend more than usual on the coverage; the search also met a lower product of a reaction, at -4.70 eV in r²SCAN+rVV10; its class is unchecked against measurements; its own record has a doubt", "r²SCAN+rVV10": -0.8, "rev-vdW-DF2": -0.77, "RPBE-D3": -0.55, "HSE06-D3": -0.43, "ωB97M-V": -0.13}], "agreement": {"margin": 0.05, "all methods": {"on_each_member's_sign": {"agree": 3, "disagree": 0}, "on_each_pair's_order": {"agree": 3, "disagree": 0}}, "rev-vdW-DF2 against r²SCAN+rVV10": {"on_each_member's_sign": {"agree": 3, "disagree": 0}, "on_each_pair's_order": {"agree": 3, "disagree": 0}, "mean_difference": 0.0967, "mean_absolute_difference_as_percent_of_the_mean_size": 10.7, "mean_absolute_difference_in_changes_between_members_as_percent_of_their_mean_size": 18.8}, "RPBE-D3 against r²SCAN+rVV10": {"on_each_member's_sign": {"agree": 3, "disagree": 0}, "on_each_pair's_order": {"agree": 3, "disagree": 0}, "mean_difference": 0.277, "mean_absolute_difference_as_percent_of_the_mean_size": 25.3, "mean_absolute_difference_in_changes_between_members_as_percent_of_their_mean_size": 31.8}, "HSE06-D3 against r²SCAN+rVV10": {"on_each_member's_sign": {"agree": 3, "disagree": 0}, "on_each_pair's_order": {"agree": 3, "disagree": 0}, "mean_difference": 0.22, "mean_absolute_difference_as_percent_of_the_mean_size": 20.1, "mean_absolute_difference_in_changes_between_members_as_percent_of_their_mean_size": 21.2}, "ωB97M-V against r²SCAN+rVV10": {"on_each_member's_sign": {"agree": 2, "disagree": 0}, "on_each_pair's_order": {"agree": 1, "disagree": 0}, "mean_difference": 0.155, "mean_absolute_difference_as_percent_of_the_mean_size": 35.6, "mean_absolute_difference_in_changes_between_members_as_percent_of_their_mean_size": 79.8}}}]}